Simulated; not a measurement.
{"subject": "a clean grain boundary", "material": "TiC (rock salt)", "boundary": "Σ5 (310)[001] symmetric tilt boundary", "method": "Plane-wave PAW DFT in our DFT code, at 0 K, without vibrations or spin–orbit coupling. The cell is a periodic bicrystal of 144 atoms, with two equivalent boundaries about 13 Å apart. r²SCAN relaxed its atoms (to 0.01 eV/Å, from a shaken start in place of the program's test for saddles) and its third vector, with the other two held at r²SCAN's bulk lattice. The boundary's energy is the bicrystal's excess over the perfect crystal, on the same k-points in the plane. The work of separation is the energy to part one boundary into two faces in the same repeat, so it has no plastic work and no larger reconstruction. The faces are as the cut leaves them, and may keep part of the boundary. r²SCAN relaxed the faces on a coarser mesh, and their energy is on the bicrystal's. The values in PBEsol and RPBE are single points on r²SCAN's structures, scaled evenly to each method's own bulk volume. The bicrystal's mesh has 64 k-points, a Gaussian smearing of 0.15 eV is extrapolated to none, and the smooth cutoff's middle is 450 eV in r²SCAN, 450 eV in PBEsol and 450 eV in RPBE. The search for lower electronic states was on for these energies.", "search": "Potentials only proposed the structures. 2,332 trials, many with annealing, varied the grains' slide and the boundary's number of atoms, in repeats of up to 2 coincidence cells, at the crystal's own composition. Most ran on the learned potential NEP89, and the learned potential PET-MAD ranked the best. The first two searches, which were independent, did not end on the same energy. r²SCAN relaxed 7 candidates, and this is the lowest that ended soundly, or the simplest within 0.003 J/m² plus 0.7% of it. The cut is the weakest that the potential found among 123 flat and wavy ones, with the two weakest compared in r²SCAN.", "lab_check": "Our energies of conducting compounds' boundaries have no lab check, as we found no usable measurement.", "our_tests": "These are of samples from all our crystals. Of 62 boundaries searched again, about three times as long and from other seeds, 4 fell by 3 to 5% in energy and no other by over 1%. In 30, grains 1.7 times as thick changed the energy by 1.3% on average (at most 6.5%), and the excess volume by 0.03 Å (10% of its mean). Relaxing 13 again, with no symmetry and the program's own tolerances and test for saddles, left 12 within 0.5%, while one grain of the other transformed. On six, VASP's r²SCAN was within 3% of our DFT code's in the work of separation, and in the energy within 4%, or 0.003 J/m² for a twin of 0.02.", "doubts": ["Its work of separation is an upper bound, as a larger repeat or a further search may find a weaker cut."], "geometry": {"relation": "The upper grain is the lower one turned by 180° about the boundary's normal.", "disorientation_deg": 36.9, "lower_grain's_directions": {"x": "[001]", "y": "[1-30]"}, "r²SCAN_lattice_constants_A": [4.328, 4.328, 4.328], "in_series": ["symmetric tilt about [001], at 36.9° (the tilt angle, which is 0° on (100))", "the misorientation of the (310) twin, on other planes through [001], at 0.0° (the plane's inclination to (310))"]}, "boundary_energy_J_m2": {"r²SCAN": 2.71, "PBEsol": 2.625, "RPBE": 2.312}, "work_of_separation_J_m2": {"r²SCAN": 2.42, "PBEsol": 2.67, "RPBE": 1.84}, "agreement": "The methods agree on the sign of the boundary's energy, and span 15% of r²SCAN's value. The methods agree on the sign of the work of separation, and span 34% of r²SCAN's value.", "r²SCAN_plain_faces": {"about": "r²SCAN relaxed the perfect crystal's slab, 14 Å thick or more and in its smallest repeat, at the flat cut on this plane that the potential found weakest. Where the grains' planes differ, it's the mean of their two slabs. The work to those faces is the work of that cleaving less the boundary's energy.", "work_of_cleaving_the_perfect_crystal_J_m2": 5.18, "work_of_separation_to_those_faces_J_m2": 2.47}, "r²SCAN_form": {"about": "A bond joins unlike atoms within 2.7 Å, so any between like atoms go uncounted. An atom is disturbed if its nearest shells, of twelve or more atoms, lie, as a root mean square, over a tenth of the shortest bond from their places in either grain. A hole's radius is the distance from its middle to the nearest nucleus. Counts are for one boundary.", "excess_volume_A3_per_A2": 0.51, "repeat_in_coincidence_cells": 2, "repeat's_area_A2": 59.2, "the_boundary's_plane_is": "no mirror or glide plane", "disturbed_atoms_per_nm2": 57.4, "net_bonds_missing_per_nm2": 13.5, "bonds_cut_in_separation_per_nm2": 16.9, "shortest_distances_A": {"bicrystal": {"C–C": 1.43, "C–Ti": 2.0, "Ti–Ti": 2.79}, "bulk": {"C–C": 3.06, "C–Ti": 2.16, "Ti–Ti": 3.06}}, "roomiest_hole's_radius_A": {"bicrystal": 2.22, "bulk": 1.87}}, "r²SCAN_sites": {"about": "The 12 most disturbed of the boundary's unlike sites, and then the bulk's.", "columns": ["element", "height_over_the_boundary_A", "in_each_repeat", "bonds", "shortest_bond_A", "mean_bond_A", "voronoi_volume_A3", "bader_charge_e"], "rows": [["C", -0.18, 1, 5, 2.34, 2.42, 10.1, -0.83], ["C", -0.11, 1, 5, 2.31, 2.48, 9.8, -0.8], ["Ti", -0.1, 1, 4, 2.06, 2.11, 13.1, 1.63], ["Ti", -0.11, 1, 5, 2.04, 2.16, 12.9, 1.63], ["C", -0.11, 1, 5, 2.04, 2.16, 9.1, -1.35], ["Ti", 1.25, 1, 5, 2.03, 2.19, 13.2, 1.61], ["Ti", 1.24, 1, 5, 2.04, 2.25, 12.9, 1.63], ["C", 1.15, 1, 5, 2.06, 2.24, 9.5, -1.21], ["C", -0.37, 1, 6, 2.15, 2.3, 12.4, -1.99], ["C", -0.37, 1, 6, 2.16, 2.29, 12.3, -2.0], ["Ti", -0.68, 1, 4, 2.08, 2.12, 14.5, 1.64], ["C", -1.43, 1, 5, 2.12, 2.16, 8.4, -1.28], ["Ti", "bulk", null, 6, 2.16, 2.16, 10.1, 1.79], ["C", "bulk", null, 6, 2.16, 2.16, 10.1, -1.79]]}, "r²SCAN_other_forms": [{"repeat_in_coincidence_cells": 2, "boundary_energy_J_m2": 2.716, "excess_volume_A3_per_A2": 0.51}, {"repeat_in_coincidence_cells": 2, "boundary_energy_J_m2": 2.718, "excess_volume_A3_per_A2": 0.44}], "r²SCAN_structure": {"about": "The relaxed bicrystal, in Cartesian Å. One boundary lies at z = 12.83, and the other at about 0.", "cell": [[4.328, 6.842, 0.0], [-4.328, 6.842, 0.0], [0.0, 0.0, 25.66]], "atoms": ["C 1.07 1.83 1.15", "Ti -1.03 1.75 1.24", "Ti -1.20 8.67 1.25", "C -1.07 6.62 1.81", "C 3.29 6.58 1.83", "Ti 1.09 6.49 1.96", "Ti -3.23 6.57 1.96", "C 1.10 11.41 2.52", "C 1.08 4.59 2.60", "Ti -1.09 4.58 2.67", "Ti -1.05 11.43 2.68", "C -1.10 2.52 3.13", "C -1.06 9.38 3.15", "Ti 1.09 2.54 3.22", "Ti 1.09 9.42 3.35", "C -3.24 7.30 3.90", "C 1.09 7.33 3.91", "Ti -1.06 7.32 3.95", "Ti 3.24 7.32 3.96", "C -1.07 5.25 4.60", "C 3.26 5.26 4.61", "Ti 1.09 5.26 4.65", "Ti -3.23 5.28 4.66", "C 1.09 10.04 5.28", "C 1.09 3.20 5.28", "Ti -1.06 3.21 5.34", "Ti -1.09 10.06 5.34", "Ti -3.24 8.01 5.96", "C -1.07 8.00 5.97", "C 3.26 8.00 5.97", "Ti 1.09 8.00 5.99", "C -3.24 5.94 6.65", "Ti -1.07 5.95 6.66", "C 1.09 5.94 6.66", "Ti 3.25 5.95 6.67", "Ti 1.09 3.88 7.34", "C -1.08 10.73 7.34", "Ti 1.09 10.73 7.35", "C -1.08 3.89 7.35", "Ti -1.07 1.84 8.01", "Ti -1.08 8.68 8.01", "C 1.09 1.85 8.05", "C 1.09 8.69 8.05", "Ti -3.24 6.63 8.66", "Ti 1.08 6.63 8.66", "C -1.07 6.62 8.68", "C 3.25 6.64 8.72", "Ti -1.08 4.57 9.37", "Ti -1.08 11.39 9.38", "C 1.09 11.40 9.39", "C 1.09 4.56 9.40", "Ti 1.08 2.49 10.04", "Ti 1.09 9.33 10.05", "C -1.07 9.37 10.15", "C -1.08 2.54 10.20", "Ti -1.07 7.31 10.65", "Ti 3.25 7.28 10.67", "C -3.28 7.29 10.77", "C 1.10 7.28 10.79", "Ti -3.23 5.24 11.29", "Ti 1.12 5.22 11.29", "C 3.27 5.21 11.39", "C -1.06 5.28 11.54", "Ti -1.08 3.28 12.15", "Ti -1.08 10.03 12.18", "C 1.10 10.09 12.46", "C 1.06 3.24 12.46", "C -1.49 6.17 12.65", "C -1.10 7.69 12.72", "C 2.95 5.65 12.72", "Ti -3.12 7.95 12.72", "Ti 0.99 7.96 12.73", "C -1.07 11.86 13.98", "Ti 1.03 11.94 14.07", "Ti 1.20 5.02 14.08", "C 1.07 7.06 14.64", "C -3.29 7.11 14.66", "Ti 3.23 7.12 14.79", "Ti -1.09 7.20 14.79", "C -1.10 2.28 15.35", "C -1.08 9.09 15.43", "Ti 1.09 9.10 15.50", "Ti 1.05 2.25 15.51", "C 1.10 11.17 15.96", "C 1.06 4.31 15.98", "Ti -1.09 11.14 16.05", "Ti -1.09 4.26 16.18", "C 3.24 6.39 16.73", "C -1.09 6.36 16.74", "Ti 1.06 6.36 16.78", "Ti -3.24 6.36 16.79", "C 1.07 8.43 17.43", "C -3.26 8.43 17.44", "Ti -1.09 8.43 17.48", "Ti 3.23 8.40 17.49", "C -1.09 3.64 18.11", "C -1.09 10.49 18.11", "Ti 1.06 10.47 18.17", "Ti 1.09 3.63 18.17", "Ti 3.24 5.67 18.79", "C 1.07 5.68 18.80", "C -3.26 5.68 18.80", "Ti -1.09 5.68 18.82", "C 3.24 7.74 19.48", "Ti 1.07 7.74 19.49", "C -1.09 7.74 19.49", "Ti -3.25 7.74 19.50", "Ti -1.09 9.80 20.17", "C 1.08 2.96 20.17", "Ti -1.09 2.95 20.18", "C 1.08 9.80 20.18", "Ti 1.07 11.85 20.84", "Ti 1.08 5.00 20.84", "C -1.09 11.84 20.88", "C -1.09 5.00 20.88", "Ti 3.24 7.05 21.49", "Ti -1.08 7.05 21.49", "C 1.07 7.06 21.51", "C -3.25 7.04 21.55", "Ti 1.08 9.12 22.20", "Ti 1.08 2.29 22.21", "C -1.09 2.28 22.22", "C -1.09 9.13 22.23", "Ti -1.08 11.20 22.87", "Ti -1.09 4.35 22.88", "C 1.07 4.32 22.98", "C 1.08 11.15 23.03", "Ti 1.07 6.38 23.48", "Ti -3.25 6.41 23.49", "C 3.28 6.39 23.60", "C -1.10 6.41 23.62", "Ti 3.23 8.45 24.11", "Ti -1.12 8.47 24.12", "C -3.27 8.47 24.22", "C 1.06 8.41 24.37", "Ti 1.08 10.41 24.98", "Ti 1.08 3.66 25.01", "C -1.10 3.59 25.29", "C -1.06 10.44 25.29", "C 1.49 7.52 25.48", "C 1.10 6.00 25.55", "C -2.95 8.04 25.55", "Ti 3.12 5.73 25.55", "Ti -0.99 5.72 25.56"]}, "notes_on_the_results": {"doubts": ["In r²SCAN, PBEsol and RPBE the cleaved cell is spin-polarised."]}, "run_times": ["search for the boundary's low forms, on the learned potential NEP89 (in LAMMPS) and the learned potential PET-MAD, 4 runs: 722 to 1,061 s each on 16 vCPUs (AMD EPYC, Intel Xeon).", "r²SCAN relaxation of the bulk, in our DFT code (2 atoms): 14 s on 16 vCPUs (AMD EPYC).", "r²SCAN relaxation of one form of the boundary, with single points of it and of the perfect crystal, in our DFT code, 3 runs (144 atoms): 527 to 655 s each on 32 vCPUs (AMD EPYC 9755, Intel Xeon).", "r²SCAN relaxation of one form of the boundary, with single points of it and of the perfect crystal, in our DFT code, 3 runs (72 atoms): 284 to 355 s each on 16 vCPUs (AMD EPYC, Intel Xeon).", "r²SCAN relaxation of one form of the boundary, with single points of it and of the perfect crystal, in our DFT code (144 atoms): 42 s on one H100.", "r²SCAN single points of the bicrystal and the perfect crystal, in our DFT code, 3 runs (144 atoms): 49 to 53 s each on one H100.", "search for the weakest cut, on the learned potential PET-MAD (144 atoms): 184 s on 16 vCPUs (AMD EPYC).", "r²SCAN relaxation and single point of the cleaved cell, in our DFT code, 3 runs (42 to 144 atoms): 22 to 206 s each on one H100.", "PBEsol relaxation of the bulk, in our DFT code (2 atoms): 14 s on 16 vCPUs (AMD EPYC).", "PBEsol single points of the bicrystal and the perfect crystal, in our DFT code (144 atoms): 30 s on one H100.", "PBEsol single point of the cleaved cell, in our DFT code (144 atoms): 73 s on one H100.", "RPBE relaxation of the bulk, in our DFT code (2 atoms): 12 s on 16 vCPUs (AMD EPYC).", "RPBE single points of the bicrystal and the perfect crystal, in our DFT code (144 atoms): 34 s on one H100.", "RPBE single point of the cleaved cell, in our DFT code (144 atoms): 60 s on one H100.", "search for the perfect crystal's weakest flat cut, on the learned potential PET-MAD (42 atoms): 24 s on 8 vCPUs (Intel Xeon)."]}